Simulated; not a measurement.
{"formula": "LaCuSeS", "space_group": "P2_1/c", "property": "orbital make-up of the electronic states", "method": {"name": "r²SCAN, with Löwdin's projections of the states", "program": "our DFT code", "known_error": "In our tests on 61 crystals, our DFT code and VASP agreed within 0.05 eV on a centre and 1 point on a share nine times in ten, but another choice of orbitals often changes a share by 10 to 60% of itself, and typically moves a centre by 0.1 eV, or by 0.3 for an early metal's d and 0.7 for a metal's p."}, "notes": ["Our DFT code projects the states on free atoms' orbitals, made orthogonal by Löwdin's method, and our own script averages over energy, so counts and shares are approximate.", "A shell's centre is the mean energy of the middle 80% of its filled states, over all its element's atoms, and its marks are the means around their 10% and 90% points. Its count includes its share of the bonds, so a formally empty shell has one too.", "Energies are from the valence-band top, and states are counted down to −12 eV, or −17 for La 5d, Se 4p and S 3p. A shell may have gaps between its marks, so its centre is a mean and needn't be a level. Weight in a distant band can pull a mark far out, and the centre too.", "The shares of the highest filled and the lowest empty state are means over any states that are degenerate with them. Those within 0.3 eV can differ, since a flatter band nearby can outweigh that state.", "The rest of the states lies in shells that aren't named, such as most elements' outer s, or in no orbital, as between the atoms. Most metals' empty p shells aren't projected on, so their neighbours' counts and shares take in part of that weight.", "The d shell of La is wide enough to take in part of the neighbours' states, so its weight in the filled states can be too high.", "The f shell of La is empty in the free atom, so its count is mixed in from other states, and its weight in the filled states depends much on the projection.", "r²SCAN puts the empty f levels of La too low, so their share of the lowest empty states can be too high.", "These states are calculated without spin–orbit coupling, which would split Se 4p.", "The remaining notes are on the crystal's structure and ground state.", "r²SCAN puts Cu's and Ag's filled d levels too high, so such a compound's gap is typically 0.6 to 1.1 eV too narrow, and can close."], "structure": {"cell": {"a": 6.519, "b": 7.499, "c": 7.166, "beta": 96.47}, "sites": [["La", "4e", 0.1724, 0.0437, 0.2898], ["Cu", "4e", 0.4302, 0.6626, 0.4551], ["Se", "4e", 0.396, 0.1101, 0.7237], ["S", "4e", 0.0935, 0.7267, 0.4999]], "relaxed_in": "r²SCAN", "starting_structure": "a guess, made by putting other elements into another crystal's structure, and relaxing or resizing it with learned potentials"}, "values": {"filled_shells": {"La 5d": {"electrons_per_atom": 1.8, "centre_eV": null, "lower_mark_eV": null, "upper_mark_eV": -1.2}, "La 4f": {"electrons_per_atom": 0.2, "centre_eV": -2.0, "lower_mark_eV": -4.0, "upper_mark_eV": -0.6}, "Cu 3d": {"electrons_per_atom": 9.7, "centre_eV": -2.09, "lower_mark_eV": -3.7, "upper_mark_eV": -0.9}, "Se 4p": {"electrons_per_atom": 4.8, "centre_eV": -3.11, "lower_mark_eV": -5.1, "upper_mark_eV": -0.8}, "S 3p": {"electrons_per_atom": 4.7, "centre_eV": -3.16, "lower_mark_eV": -4.7, "upper_mark_eV": -1.3}}, "shares_within_0.3_eV_of_the_valence_band_top_percent": {"Se 4p": 42, "Cu 3d": 35, "S 3p": 13, "La 4f": 4, "La 5d": 3, "the rest": 3}, "shares_within_0.3_eV_of_the_conduction_band_bottom_percent": {"La 5d": 59, "Se 4p": 7, "La 4f": 7, "Cu 3d": 5, "S 3p": 1, "the rest": 21}, "shares_of_the_highest_filled_state_percent": {"Se 4p": 43, "Cu 3d": 31, "S 3p": 20, "La 4f": 2, "La 5d": 2, "the rest": 2}, "shares_of_the_lowest_empty_state_percent": {"La 5d": 60, "Se 4p": 6, "Cu 3d": 6, "La 4f": 2, "the rest": 25}}, "ground_state": {"method": "r²SCAN", "program": "our DFT code", "energy_above_hull_meV_per_atom": 0, "magnetic_order": "none"}, "notes_on_the_results": {"notes": ["Part of La 5d lies far down, among the s bands, which pull its lower mark down to −11.7 eV, and can pull its centre too, which comes out at −3.97 eV, so neither is given as a value."]}, "run_times": {"this_property": ["Our DFT code, r²SCAN single point with density of states (16 atoms, 4×4×4 k-mesh, 576-point k-mesh for the density of states): 54 s on 16 vCPUs (AMD EPYC)."]}}